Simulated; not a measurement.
{"formula": "K2MgSn2S6", "space_group": "C2/m", "property": "lattice thermal conductivity", "of": {"temperature_K": 300}, "method": {"name": "the phonons' Boltzmann equation with three-phonon, four-phonon and isotope scattering, and wave-like tunnelling between branches, on forces from r²SCAN+rVV10", "program": "The DFT code, phono3py 4.13 and FourPhonon 1.3, with our own scripts for the force constants", "known_error": "In our test of r²SCAN near 300 K on 44 crystals that are bonded in three dimensions, it lay typically 13% above single crystals' measured values and 50% above polycrystals', and one in ten was off by a factor of 2."}, "notes": ["The crystal is taken as perfectly ordered, and any mixing of its elements on one kind of site, as in a solid solution, would usually lower the conductivity, and greatly if their masses differ widely.", "The conductivity is a mean over directions, for the perfect lattice as it is at 0 K, whether or not that survives to this temperature.", "The force constants were fitted to the forces in 128 randomly displaced supercells, with Born charges found by perturbation theory with r²SCAN.", "The strongest bonds set the cubic forces' share, which says little of a loosely held atom.", "The carriers' medians are weighted by the heat that each mode carries, and that of the free path needn't be the product of the other two. These medians follow whichever modes still carry the heat, so more scattering can raise them.", "The carriers' speed along a direction is only its part that way, and the figures that name no direction are of the mean.", "Branches are counted from the lowest at each wavevector.", "The phonons' mesh has 810 wavevectors, and a listed mode's share of the heat is that of all its equivalent wavevectors together. The modes nearest Γ also stand for the longer waves that the mesh misses, so their shares, and those of the lowest frequencies, depend on the mesh.", "Tunnelling between branches is in the conductivity, and is left out of the shares of the heat and of the medians.", "An element's sites are numbered in the order in which the structure lists them.", "Wavevectors q are in the reciprocal axes of the conventional cell.", "The values leave out spin–orbit coupling.", "The remaining notes are on the crystal's structure and ground state.", "The gap in r²SCAN+rVV10 is typically 20 to 30% too narrow, by our tests."], "structure": {"cell": {"a": 6.476, "b": 11.207, "c": 7.758, "beta": 105.77}, "sites": [["K", "4g", 0, 0.163, 0], ["Mg", "2c", 0, 0, 0.5], ["Sn", "4h", 0, 0.3325, 0.5], ["S", "4i", 0.2797, 0, 0.3099], ["S", "8j", 0.2316, 0.1699, 0.6915]], "relaxed_in": "r²SCAN+rVV10", "starting_structure": "a guess, made by putting other elements into another crystal's structure, and relaxing or resizing it with learned potentials"}, "values": {"conductivity_W_per_m_K": 2.2, "conductivity_by_axis_W_per_m_K": {"a": 2.9, "b": 2.5, "c": 1.4}, "principal_conductivities_W_per_m_K": [1.3, 2.5, 2.9], "isotopically_pure_conductivity_W_per_m_K": 2.2, "conductivity_in_100_nm_grains_W_per_m_K": 1.7, "conductivity_by_axis_within_one_100_nm_grain_W_per_m_K": {"a": 2.1, "b": 1.9, "c": 1.1}, "frequency_below_which_heat_is_carried_in_100_nm_grains_cm-1": {"50%": 59, "90%": 203}, "percent_of_heat_by_the_lowest_three_branches_in_100_nm_grains": 69, "lattice_thermal_diffusivity_mm2_per_s": 1.4, "isochoric_heat_capacity_MJ_per_m3_K": 1.55, "heat_carriers": {"median_free_path_nm": 20, "median_speed_km_per_s": 2.7, "median_lifetime_ps": 7.0, "percent_of_heat_capacity_that_carries_half_the_heat": 0.95}, "heat_carriers_along_the_best_direction": {"median_speed_km_per_s": 2.2, "median_lifetime_ps": 6.7, "percent_of_heat_capacity_that_carries_half_the_heat": 0.58}, "heat_carriers_along_the_worst_direction": {"median_speed_km_per_s": 1.7, "median_lifetime_ps": 9.5, "percent_of_heat_capacity_that_carries_half_the_heat": 0.4}, "frequency_below_which_heat_is_carried_cm-1": {"50%": 48, "90%": 148}, "percent_of_heat_by_frequency_cm-1": {"0 to 50": 52, "50 to 100": 31, "100 to 150": 8, "150 to 200": 2, "200 to 250": 2, "250 to 300": 4, "over 300": 1}, "percent_of_heat_by_branch": {"1": 19, "2": 24, "3": 33, "4": 3, "5": 2, "6": 2, "7 to 33": 17}, "modes_that_carry_the_most_heat": [{"branch": 3, "at": "q = (1/9, 0, 0)", "equivalent_wavevectors": 2, "frequency_cm-1": 30, "speed_km_per_s": 5.2, "lifetime_ps": 48, "percent_of_heat": 4.7}, {"branch": 3, "at": "q = (0, 1/5, 0)", "equivalent_wavevectors": 2, "frequency_cm-1": 32, "speed_km_per_s": 5.2, "lifetime_ps": 36, "percent_of_heat": 3.7}, {"branch": 3, "at": "q = (1/9, 1/5, −1/9)", "equivalent_wavevectors": 4, "frequency_cm-1": 44, "speed_km_per_s": 4.9, "lifetime_ps": 16, "percent_of_heat": 2.2}, {"branch": 3, "at": "q = (1/9, 1/5, 0)", "equivalent_wavevectors": 4, "frequency_cm-1": 44, "speed_km_per_s": 5.0, "lifetime_ps": 12, "percent_of_heat": 1.9}, {"branch": 3, "at": "q = (0, 0, 1/9)", "equivalent_wavevectors": 2, "frequency_cm-1": 21, "speed_km_per_s": 4.2, "lifetime_ps": 37, "percent_of_heat": 1.9}, {"branch": 3, "at": "q = (0, 1/5, 1/9)", "equivalent_wavevectors": 4, "frequency_cm-1": 36, "speed_km_per_s": 4.7, "lifetime_ps": 13, "percent_of_heat": 1.7}, {"branch": 2, "at": "q = (1/9, 0, −1/9)", "equivalent_wavevectors": 2, "frequency_cm-1": 17, "speed_km_per_s": 2.7, "lifetime_ps": 66, "percent_of_heat": 1.7}, {"branch": 2, "at": "q = (0, 1/5, 1/9)", "equivalent_wavevectors": 4, "frequency_cm-1": 22, "speed_km_per_s": 2.7, "lifetime_ps": 29, "percent_of_heat": 1.3}], "heat_capacity_weighted_anharmonic_linewidth_percent_of_frequency": 2.6, "cubic_forces_at_classical_thermal_displacements_percent_of_harmonic": 19, "four_phonon_percent_of_heat_carrying_phonons_scattering": 5, "tunnelling_percent_of_conductivity": 9}, "ground_state": {"method": "r²SCAN+rVV10", "program": "dft", "energy_above_hull_meV_per_atom": 0, "magnetic_order": "none"}, "notes_on_the_results": {"notes": ["The direction of the lowest principal value lies 1° from the normal to a and b.", "The conductivity would be 5% higher without four-phonon scattering, and unchanged in the relaxation-time approximation.", "Our own correction for the longest sound waves, which phono3py's mesh samples poorly, gives 12% of the conductivity.", "The grains' walls are taken to scatter every phonon. The conductivity in grains includes 0.21 W/(m K) of tunnelling, which was calculated again with the walls' scattering added to the modes' widths. The values by axis within one grain include tunnelling.", "Tunnelling isn't calculated again for the mean values without four-phonon scattering and with one isotope of each element, but is held at 0.21 W/(m K).", "By the fitted force constants, the lowest optical mode at Γ is 86 cm⁻¹, moving the atoms mostly along c, with 90% of its kinetic energy on Sn; and the lowest mode of the waves that double the cell, at q = (0, 0, 1/2), is 36 cm⁻¹, moving the atoms mostly along b, with 59% of its kinetic energy on Sn and 36% on S (24% on S2 and 11% on S1). Under 40 cm⁻¹ the fit can be off by tens of cm⁻¹, and can hide a weak instability. A mode can be low because its atoms are heavy, so these shares needn't show which atom is held most loosely.", "A separate calculation of its harmonic spectrum, by frozen waves, found no imaginary mode at its own wavevectors."]}, "run_times": {"this_property": ["Drawing of randomly displaced supercells: 2 s on 4 vCPUs (Intel Xeon).", "r²SCAN+rVV10 single point, 132 runs: from 5 s (44 atoms, 2×2×2 k-mesh) to 26 s (55 atoms, 2×2×2 k-mesh) on 16 vCPUs, summing to 21 min.", "r²SCAN DFPT permittivity and Born charges with their ground state (11 atoms, 63 k-points, further k-points of its own for the field's response): 35 s on 16 vCPUs (AMD EPYC).", "phono3py and FourPhonon, phonon Boltzmann transport with three-phonon scattering and randomly sampled four-phonon processes, after a fit of force constants to given forces (11 atoms, 810 three-phonon q-points): 6.8 min on 16 vCPUs (AMD EPYC).", "Together these used 7.6 vCPU-hours."]}}